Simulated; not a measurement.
{"formula": "Na2Cr2As2H", "space_group": "I4/mmm", "property": "magnetic ground state among collinear orders", "method": {"name": "r²SCAN", "program": "dft", "known_error": "On metals of V to Ni other than oxides and halides in our tests, it told rightly whether a magnet has a net moment or is an antiferromagnet in 82 of 96, made strong magnets' net moments 14% too large on average, and gave moments to 13 of 22 that have no magnetic order. Its competing phases and elements may have used any of our builds. Put on one zero, their energies agreed within 0.13 meV per atom in nine of ten, but about one magnetic run in fifty ended in another state."}, "notes": ["The moments are spins alone, and a site's is that within a sphere whose radius is about 0.4 of its atom's shortest bond.", "Plain r²SCAN's moments in the antiferromagnetic metals that we tested were about right where the measured ones are large, but 1 to 2 μB too high where those are about 2 μB or less. Plain r²SCAN also gives moments, small or large, to many metals that have no magnetic order."], "caution": "Some of these results are doubtful; see the notes after them.", "structure": {"cell": {"a": 3.963, "c": 14.792}, "sites": [["Na", "4e", 0, 0, 0.1784], ["Cr", "4c", 0, 0.5, 0], ["As", "4e", 0, 0, 0.387], ["H", "2a", 0, 0, 0]], "relaxed_in": "r²SCAN", "starting_structure": "a guess, made by putting other elements into another crystal's structure, and relaxing or resizing it with learned potentials"}, "values": {"magnetic_order": "antiferromagnetic", "kind_of_order_is_decided_in_this_method": true, "net_moment_μB_per_formula_unit": 0.0, "site_moments_μB": {"Cr": [2.51, -2.51]}, "list_of_orders": [{"order": "the ground state's order (spins opposed in all of the Cr–Cr pairs at 2.80 Å and none at 7.37 Å)", "energy_meV_per_magnetic_atom": -295}, {"order": "spins opposed in all of the Cr–Cr pairs at 2.80 Å and half at 7.37 Å", "energy_meV_per_magnetic_atom": -293}, {"order": "spins opposed in all of the Cr–Cr pairs at 2.80 Å and all at 7.37 Å", "energy_meV_per_magnetic_atom": -290}, {"order": "spins opposed in half of the Cr–Cr pairs at 2.80 Å and half at 7.37 Å", "energy_meV_per_magnetic_atom": -132}, {"order": "parallel spins", "energy_meV_per_magnetic_atom": 0}]}, "ground_state": {"method": "r²SCAN", "program": "dft", "energy_above_hull_meV_per_atom": 0}, "notes_on_the_results": {"notes": ["By their coarse meshes of k-points, the list's energies can be several meV off.", "Spins are opposed in all of the Cr–Cr pairs at 2.80 Å and in none at 3.96 Å. The spins form alternating (100) layers, 2.0 Å apart.", "This is the lowest state found from ten collinear starts. The list's distances and energies, per Cr, are from rougher runs with fewer k-points, on the structure relaxed from parallel spins. With the two compared states relaxed and with the full k-points, this state lies 301 meV per Cr below parallel spins. The list leaves out further states, from −53 up."]}}